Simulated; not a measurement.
{"series": "Pt in place of W at the dislocations of W", "what_changes": "the dislocation", "about": "These values are gathered from the members' own records, and the series may have further members that aren't given here. A pair of members is compared in the methods that have both. The methods disagree on it if two put it in opposite orders, each by more than any stated margin, and it's otherwise too close to tell if one is within that margin. Signs are counted likewise. A percentage is null where the mean size is within the margin. Agreement between methods doesn't show that they're right.", "quantities": [{"quantity": "the binding energy at the best place found, in eV (positive for attraction)", "methods_and_checks": ["Plane-wave PAW DFT, on periodic arrays of dislocations 1 to 4 nm apart. PBEsol relaxed the structures, or RPBE those of Fe, Co and Ni, and the other methods are single points. This kind of calculation narrowly missed its check against measurements. r²SCAN gave 9 of 13 bindings within a factor of 1.5 (median error 18%), while H in Al, N in Fe, O in Ta and Ag in Al were 36 to 70% too weak. Differences between like cases had 13 of 16 signs right, but a median error of 53%, where 50% was allowed. That covers only the hosts Al, Fe, Ni, Cu, Ag, Ta and W."], "members": [{"member": "1/2⟨111⟩ 71° mixed dislocation", "PBEsol": 1.3, "r²SCAN": 1.3, "RPBE": 1.26}, {"member": "1/2⟨111⟩ edge dislocation", "PBEsol": 1.46, "r²SCAN": 1.6, "RPBE": 1.42}, {"member": "1/2⟨111⟩ screw dislocation", "PBEsol": 1.39, "r²SCAN": 1.37, "RPBE": 1.3}, {"member": "⟨100⟩ edge dislocation", "PBEsol": 1.92, "r²SCAN": 2.03, "RPBE": 1.84}], "agreement": {"margin": 0.03, "all methods": {"on_each_member's_sign": {"agree": 4, "disagree": 0}, "on_each_pair's_order": {"agree": 6, "disagree": 0}}, "r²SCAN against PBEsol": {"on_each_member's_sign": {"agree": 4, "disagree": 0}, "on_each_pair's_order": {"agree": 6, "disagree": 0}, "mean_difference": 0.0575, "mean_absolute_difference_as_percent_of_the_mean_size": 4.4, "mean_absolute_difference_in_changes_between_members_as_percent_of_their_mean_size": 30.6}, "RPBE against PBEsol": {"on_each_member's_sign": {"agree": 4, "disagree": 0}, "on_each_pair's_order": {"agree": 6, "disagree": 0}, "mean_difference": -0.0625, "mean_absolute_difference_as_percent_of_the_mean_size": 4.1, "mean_absolute_difference_in_changes_between_members_as_percent_of_their_mean_size": 9.8}}}]}